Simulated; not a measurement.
{"material": "Fm-3m HfC(100) on R-3c Ga₂O₃(01-12)", "family": "metals on semiconductors and insulators", "design": {"substrate": "Ga2O3 R-3c", "film": "HfC", "fit": 1}, "method": "One abrupt interface between two stoichiometric slabs in vacuum, at 0 K, with the film strained to the substrate. Indices are on the axes of each space group's standard setting. Each crystal was relaxed beforehand in r²SCAN+rVV10 in VASP. The learned potential PET-MAD ranked its faces and endings, and with D3 chose the arrangement, and but for magnetic metals and some other magnets set the film's thinning and inner displacements and each slab's far face, which DFT holds as they are. r²SCAN+rVV10 in our DFT code (PAW, 480 eV, dipole correction) relaxed up to 6 Å on each side of the interface, and the same atoms of each slab alone, for up to three pairs of endings. The values are those of the pair with the highest work of separation less the cost of its two cuts, which is the potential's less what the bare slabs gain in DFT. Band edges are those of the unstrained bulk crystals in HSE06, plus any spin–orbit shift from r²SCAN in VASP, lined up by the atoms' potentials in each slab's middle, and followed to the interface along any field there.", "check_against_measurements": {"summary": "The barriers were compared with published measurements on 249 pairs, whatever face was measured and with a pair's two barriers related by its measured gap, and were 0.45 eV off for electrons and 0.53 for holes (root mean square), with the largest misses on wide gaps. Their differences between two substrates under one metal beat predicting none, though for electrons only narrowly without the gaps of over 5 eV, but those between two metals on one substrate didn't: they were 0.44 eV off against 0.38, though 70% of those measured at 0.2 eV or more had the right sign. The works were compared with those of 62 pairs, mostly from liquid drops on ceramics or glass and then raised by 28% (the median by which the solid metals' calculated surface energies exceed their liquids' measured surface tensions), and were 0.76 J/m² too high on average, most of all on nitrides, SiC and diamond, and their differences were worse than predicting none (1.04 against 0.54 J/m²). The dipole is unchecked. Where two metals' barriers were calculated to differ by 0.65 eV or more, the measured difference was typically a third of that, so a ranking of metals is the calculation's, and may not hold in real contacts. The 25 electron barriers that were calculated at 0.6 eV or less, with 1.5 eV or more for holes, were 0.5 eV too low on average. About a fifth of the library was added after this comparison: most of its magnets, ordered alloys and semimetals, every crystal of over 24 atoms, and those with Pr, Nd or a noble gas. Eleven electron barriers with those metals, seven of them Cr's, were then 0.77 eV off, or 0.43 without Cr on BN, which was 2.2 eV too low. Three more were stopped unfinished.", "properties": {"electron barrier": {"bar": "missed, with an error in a change of substrate of 0.63 eV, against a bar of 0.40 and 1.31 for predicting no change", "least_change_taken_as_resolved": "0.65 eV"}, "hole barrier": {"bar": "missed, with an error in a change of substrate of 0.80 eV, against a bar of 0.40 and 1.71 for predicting no change", "least_change_taken_as_resolved": "0.8 eV"}}, "failed": {"a barrier's change between two metals on one substrate": "an error of 0.44 eV, against a bar of 0.40 and 0.38 for predicting no change", "work of separation": "an error in a change of 1.04 J/m², against a bar of 0.45 and 0.54 for predicting no change"}}, "warnings": ["Nothing tests how far the two crystals would react in time, or whether this interface could be grown. Other faces, endings or oxygen contents can give very different values."], "caution": "Some of these results are doubtful; see the notes after them.", "substrate": {"formula": "Ga2O3", "space_group": "R-3c", "lattice_lengths_A": [4.985, 4.985, 13.421], "face": "(01-12)", "cells_in_the_ending": 1, "outer_planes_before_relaxing": "O₂, Ga₂ at 0.3 Å, O₂ at 1.1 Å, Ga₂ at 1.9 Å", "on_the_relaxed_bare_face": "each element's outermost atom lies at a depth of 0.0 Å for O and 0.4 Å for Ga", "hse06_gap_eV": 4.63, "r2scan_rvv10_gap_without_spin_orbit_coupling_eV": 3.53, "spin_orbit_coupling_included": true, "bare_ionisation_energy_eV": 8.15, "bare_electron_affinity_eV": 3.52}, "film": {"formula": "HfC", "space_group": "Fm-3m", "lattice_lengths_A": [4.632, 4.632, 4.632], "face": "(100)", "cells_in_the_ending": 1, "outer_planes_before_relaxing": "HfC, HfC at 2.3 Å", "on_the_relaxed_bare_face": "each element's outermost atom lies at a depth of 0.0 Å for C and 0.1 Å for Hf", "note": "The lattice lengths are the unstrained crystal's, and the bare levels the strained film's.", "bare_work_function_eV": 4.09}, "fit": "5 cells of HfC(100) on 2 of Ga₂O₃(01-12), with [031] along [20-2-1], in 53.0 Å² and 150 atoms; the film is strained by +2.7% and −3.7% in the plane and +0.4% along its normal", "values": {"electron_barrier_eV": 1.0, "hole_barrier_eV": 3.64, "work_of_separation_J_per_m2": 1.27, "shortest_distance_across_A": 2.21, "interface_dipole_eV": -0.42}, "standard_errors": {}, "definitions": {"electron_barrier_eV": "The substrate's conduction edge less the Fermi level.", "hole_barrier_eV": "The Fermi level less the substrate's valence edge.", "work_of_separation_J_per_m2": "The energy to part the interface into two relaxed slabs, with the film still strained.", "shortest_distance_across_A": "The shortest distance between an atom of the substrate and one of the film.", "interface_dipole_eV": "How far joining raises the film's levels against the substrate's, from where a common vacuum level puts them."}, "search": ["the learned potential PET-MAD, with D3's dispersion, relaxed 32 placings, and has a work of separation of 1.42 J/m² for this one", "Ga₂O₃ ends, before relaxing and in one cell of its face, in O₂, Ga₂ at 0.3 Å, O₂ at 1.1 Å, Ga₂ at 1.9 Å", "HfC ends, before relaxing and in one cell of its face, in HfC, HfC at 2.3 Å"], "other_endings": [], "bonding": "shortest distance across 2.21 Å (C–Ga, the film's atom first); contacts within 1.17 times their covalent radii and 0.7 Å of both atoms' shortest: C–Ga 1.9 per nm² at 2.21 Å, Hf–O 7.5 per nm² at 2.22–2.39 Å, Hf–Ga 3.8 per nm² at 2.85–2.97 Å", "structure": {"cell_A": [[4.985, 5.32, 0.0], [-4.985, 5.32, 0.0], [0.0, 0.0, 43.2]], "symbols": "O O Ga Ga O O Ga Ga O O O O Ga Ga O O Ga Ga O O O O Ga Ga O O Ga Ga O O O O Ga Ga O O Ga Ga O O O O Ga Ga O O Ga Ga O O O O Ga Ga O O Ga Ga O O O O Ga Ga O O Ga Ga O O O O Ga Ga O O Ga Ga O O O O Ga Ga O O Ga Ga O O O O Ga Ga O O Ga Ga O O Hf C Hf C Hf C Hf C Hf C Hf C Hf C Hf C Hf C Hf C Hf C Hf C Hf C Hf C Hf C Hf C Hf C Hf C Hf C Hf C Hf C Hf C Hf C Hf C Hf C", "substrate_atoms": 100, "positions_from_the_learned_potential_A": [[0.73, 3.52, 7.55], [-3.22, 6.18, 7.55], [2.32, 2.64, 7.97], [-4.81, 5.3, 7.97], [-0.96, 6.75, 8.54], [3.45, 4.09, 8.54], [-0.04, 8.25, 9.35], [-2.45, 5.59, 9.35], [1.71, 2.19, 9.78], [0.78, 4.85, 9.78], [-1.72, 5.75, 11.13], [-0.77, 8.41, 11.13], [0.0, 10.3, 11.5], [-2.49, 7.65, 11.5], [1.51, 3.79, 12.26], [0.98, 1.13, 12.26], [2.49, 5.26, 13.03], [-0.0, 7.92, 13.03], [-0.76, 9.82, 13.36], [-1.74, 7.16, 13.36], [0.76, 2.76, 14.79], [-3.25, 5.42, 14.79], [-2.49, 7.32, 15.13], [-0.0, 9.98, 15.13], [-0.98, 6.13, 15.89], [-1.51, 8.79, 15.89], [-0.0, 7.6, 16.66], [2.49, 4.94, 16.66], [-3.25, 6.84, 16.99], [0.76, 4.18, 16.99], [3.25, 5.1, 18.42], [-0.76, 7.76, 18.42], [-0.0, 9.65, 18.76], [-2.49, 6.99, 18.76], [1.51, 3.12, 19.55], [-4.0, 5.8, 19.57], [2.49, 4.61, 20.26], [-0.02, 7.25, 20.25], [-0.77, 9.16, 20.61], [-1.73, 6.47, 20.68], [0.72, 2.15, 22.13], [1.69, 4.79, 22.0], [-2.56, 6.58, 22.45], [0.02, 9.3, 22.34], [-0.96, 5.43, 23.36], [-1.56, 8.05, 23.08], [0.19, 6.83, 23.72], [2.62, 4.37, 23.67], [-3.52, 5.96, 24.33], [1.1, 3.6, 24.38], [0.73, 8.84, 7.55], [1.76, 6.18, 7.55], [2.32, 7.96, 7.97], [0.18, 5.3, 7.97], [-0.96, 1.43, 8.54], [-1.53, 4.09, 8.54], [-0.04, 2.93, 9.35], [2.54, 5.59, 9.35], [1.71, 7.51, 9.78], [-4.2, 4.85, 9.78], [3.26, 5.75, 11.13], [-0.77, 3.09, 11.13], [0.0, 4.99, 11.5], [2.49, 7.65, 11.5], [-3.47, 3.79, 12.26], [0.98, 6.45, 12.26], [-2.49, 5.26, 13.03], [-0.0, 2.6, 13.03], [-0.76, 4.5, 13.36], [3.25, 7.16, 13.36], [0.76, 8.08, 14.79], [1.74, 5.42, 14.79], [2.49, 7.32, 15.13], [-0.0, 4.66, 15.13], [4.01, 6.13, 15.89], [-1.51, 3.47, 15.89], [-0.0, 2.28, 16.66], [-2.49, 4.94, 16.66], [1.74, 6.84, 16.99], [0.76, 9.5, 16.99], [-1.74, 5.1, 18.42], [-0.76, 2.44, 18.42], [-0.0, 4.33, 18.76], [2.49, 6.99, 18.76], [1.51, 8.46, 19.53], [0.98, 5.79, 19.52], [-2.5, 4.62, 20.28], [0.03, 1.97, 20.29], [-0.77, 3.84, 20.65], [3.28, 6.52, 20.62], [0.83, 7.41, 21.97], [-3.2, 4.71, 22.11], [2.64, 6.75, 22.36], [-0.04, 4.06, 22.37], [4.07, 5.47, 23.08], [-1.46, 2.92, 23.3], [0.06, 1.91, 24.09], [-2.79, 4.12, 24.2], [1.98, 6.3, 24.15], [0.5, 8.61, 24.23], [1.85, 3.7, 35.57], [-2.14, 6.89, 35.65], [-2.14, 6.89, 33.31], [1.85, 3.7, 33.37], [1.85, 3.7, 31.03], [-2.14, 6.89, 31.03], [-2.15, 6.92, 28.75], [1.82, 3.69, 28.71], [1.81, 3.65, 26.42], [-2.09, 6.93, 26.51], [-0.15, 7.96, 35.57], [0.85, 5.82, 35.65], [0.85, 5.83, 33.31], [-0.15, 7.95, 33.37], [-0.15, 7.95, 31.03], [0.85, 5.83, 31.03], [0.86, 5.84, 28.74], [-0.13, 7.99, 28.71], [-0.16, 8.02, 26.44], [0.78, 5.88, 26.51], [-4.14, 5.83, 35.57], [-3.14, 3.7, 35.65], [-3.14, 3.7, 33.31], [-4.14, 5.83, 33.37], [-4.14, 5.83, 31.03], [-3.14, 3.7, 31.03], [-3.12, 3.7, 28.72], [-4.13, 5.81, 28.71], [-4.1, 5.83, 26.43], [-3.02, 3.73, 26.36], [-1.15, 4.76, 35.57], [-0.15, 2.63, 35.65], [-0.15, 2.64, 33.31], [-1.15, 4.76, 33.37], [-1.14, 4.76, 31.03], [-0.15, 2.63, 31.03], [-0.16, 2.59, 28.71], [-1.14, 4.76, 28.71], [-1.1, 4.85, 26.53], [-0.19, 2.48, 26.35], [2.84, 6.89, 35.57], [3.84, 4.76, 35.65], [3.84, 4.76, 33.31], [2.84, 6.89, 33.37], [2.84, 6.89, 31.03], [3.84, 4.76, 31.03], [3.83, 4.76, 28.72], [2.83, 6.88, 28.68], [2.79, 6.79, 26.32], [3.78, 4.74, 26.38]], "relaxed_positions_A": [[0.73, 3.52, 7.55], [-3.22, 6.18, 7.55], [2.32, 2.64, 7.97], [-4.81, 5.3, 7.97], [-0.96, 6.75, 8.54], [3.45, 4.09, 8.54], [-0.04, 8.25, 9.35], [-2.45, 5.59, 9.35], [1.71, 2.19, 9.78], [0.78, 4.85, 9.78], [-1.72, 5.75, 11.13], [-0.77, 8.41, 11.13], [0.0, 10.3, 11.5], [-2.49, 7.65, 11.5], [1.51, 3.79, 12.26], [0.98, 1.13, 12.26], [2.49, 5.26, 13.03], [0.0, 7.92, 13.03], [-0.76, 9.82, 13.36], [-1.74, 7.16, 13.36], [0.76, 2.76, 14.79], [-3.25, 5.42, 14.79], [-2.49, 7.32, 15.13], [0.0, 9.98, 15.13], [-0.98, 6.13, 15.89], [-1.51, 8.79, 15.89], [0.0, 7.6, 16.66], [2.49, 4.94, 16.66], [-3.25, 6.84, 16.99], [0.76, 4.18, 16.99], [3.25, 5.1, 18.42], [-0.76, 7.76, 18.42], [0.0, 9.65, 18.76], [-2.49, 6.99, 18.76], [1.51, 3.14, 19.52], [-4.0, 5.81, 19.54], [2.49, 4.61, 20.27], [-0.02, 7.25, 20.26], [-0.76, 9.16, 20.6], [-1.75, 6.48, 20.66], [0.73, 2.15, 22.1], [1.7, 4.8, 21.98], [-2.56, 6.57, 22.47], [0.01, 9.29, 22.34], [-0.97, 5.44, 23.32], [-1.57, 8.07, 23.07], [0.18, 6.82, 23.73], [2.63, 4.39, 23.7], [-3.5, 5.98, 24.28], [1.05, 3.61, 24.32], [0.73, 8.84, 7.55], [1.76, 6.18, 7.55], [2.32, 7.96, 7.97], [0.18, 5.3, 7.97], [-0.96, 1.43, 8.54], [-1.53, 4.09, 8.54], [-0.04, 2.93, 9.35], [2.54, 5.59, 9.35], [1.71, 7.51, 9.78], [-4.2, 4.85, 9.78], [3.26, 5.75, 11.13], [-0.77, 3.09, 11.13], [0.0, 4.99, 11.5], [2.49, 7.65, 11.5], [-3.47, 3.79, 12.26], [0.98, 6.45, 12.26], [-2.49, 5.26, 13.03], [0.0, 2.6, 13.03], [-0.76, 4.5, 13.36], [3.25, 7.16, 13.36], [0.76, 8.08, 14.79], [1.74, 5.42, 14.79], [2.49, 7.32, 15.13], [0.0, 4.66, 15.13], [4.01, 6.13, 15.89], [-1.51, 3.47, 15.89], [0.0, 2.28, 16.66], [-2.49, 4.94, 16.66], [1.74, 6.84, 16.99], [0.76, 9.5, 16.99], [-1.74, 5.1, 18.42], [-0.76, 2.44, 18.42], [0.0, 4.33, 18.76], [2.49, 6.99, 18.76], [1.51, 8.47, 19.51], [0.98, 5.8, 19.5], [-2.5, 4.61, 20.29], [0.03, 1.97, 20.3], [-0.76, 3.85, 20.64], [3.28, 6.53, 20.6], [0.82, 7.41, 21.96], [-3.23, 4.71, 22.08], [2.63, 6.75, 22.35], [-0.01, 4.05, 22.38], [4.07, 5.48, 23.07], [-1.47, 2.92, 23.28], [0.05, 1.9, 24.07], [-2.78, 4.12, 24.2], [1.96, 6.29, 24.14], [0.51, 8.61, 24.21], [1.83, 3.71, 35.57], [-2.16, 6.9, 35.65], [-2.16, 6.9, 33.31], [1.83, 3.71, 33.36], [1.83, 3.71, 31.03], [-2.16, 6.9, 31.03], [-2.16, 6.92, 28.74], [1.81, 3.7, 28.71], [1.79, 3.66, 26.41], [-2.1, 6.95, 26.5], [-0.16, 7.97, 35.57], [0.83, 5.84, 35.65], [0.83, 5.84, 33.31], [-0.16, 7.96, 33.36], [-0.16, 7.97, 31.03], [0.83, 5.84, 31.03], [0.85, 5.85, 28.72], [-0.14, 8.01, 28.71], [-0.18, 8.02, 26.42], [0.76, 5.9, 26.5], [-4.15, 5.84, 35.57], [-3.16, 3.71, 35.65], [-3.15, 3.71, 33.31], [-4.15, 5.84, 33.36], [-4.15, 5.84, 31.03], [-3.15, 3.71, 31.03], [-3.15, 3.71, 28.71], [-4.15, 5.83, 28.7], [-4.11, 5.84, 26.42], [-3.04, 3.76, 26.36], [-1.16, 4.77, 35.57], [-0.16, 2.64, 35.65], [-0.16, 2.65, 33.31], [-1.16, 4.77, 33.36], [-1.16, 4.77, 31.03], [-0.16, 2.65, 31.03], [-0.17, 2.61, 28.7], [-1.15, 4.76, 28.7], [-1.12, 4.86, 26.51], [-0.2, 2.5, 26.35], [2.83, 6.9, 35.57], [3.82, 4.77, 35.65], [3.83, 4.77, 33.31], [2.83, 6.9, 33.36], [2.83, 6.9, 31.03], [3.83, 4.77, 31.03], [3.82, 4.77, 28.72], [2.82, 6.89, 28.69], [2.79, 6.82, 26.31], [3.76, 4.75, 26.35]], "largest_force_eV_per_A": 0.078}, "notes_on_the_results": {"known_limit": "Against measurements of liquid metals on crystals with a gap, this method's works of separation did worse than predicting no change. They are those of ideal, clean faces, and can be many times the measured ones, above all on diamond, SiC and nitrides. Our DFT code often warns that a k-mesh, which is shifted off Γ, lacks the crystal's symmetry. For 107 bulk crystals with that warning, the HSE06 gaps were within 0.1 eV of VASP's. Its effect on the slabs is untested. "}, "run_times": ["structure search with the learned potential PET-MAD and D3 (150 atoms): 510 s on 16 vCPUs (AMD EPYC).", "r²SCAN+rVV10 potentials and edges of a bulk crystal in our DFT code (10 atoms): 5 s on 16 vCPUs (AMD EPYC).", "HSE06 band edges of a bulk crystal in our DFT code (10 atoms): 7 s on 16 vCPUs (AMD EPYC).", "r²SCAN+rVV10 relaxation of a slab in our DFT code, 3 runs (50 to 150 atoms): 29 to 638 s each on 16 vCPUs (AMD EPYC, Intel Xeon).", "r²SCAN+rVV10 single point of a slab in our DFT code (150 atoms): 282 s on 60 vCPUs (AMD EPYC).", "r²SCAN+rVV10 single point of a slab in our DFT code, 2 runs (50 to 100 atoms): 167 to 172 s each on 16 vCPUs (Intel Xeon)."]}